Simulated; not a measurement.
{"series": "Whole layers on monolayer h-BN", "what_changes": "the metal", "about": "These values are gathered from the members' own records, and the series may have further members that aren't given here. A pair of members is compared in the methods that have both. The methods disagree on it if two put it in opposite orders, each by more than any stated margin, and it's otherwise too close to tell if one is within that margin. Signs are counted likewise. A percentage is null where the mean size is within the margin. Agreement between methods doesn't show that they're right.", "quantities": [{"quantity": "layer 1's energy per atom over the bulk metal, in eV", "methods_and_checks": ["Slab DFT in our DFT code, on pseudomorphic layers in the face's smallest cell, whose stacking r²SCAN+rVV10 chose and each method relaxed (VASP's values are single points). A negative first layer wets. This method missed our own mark against measurements. In r²SCAN+rVV10 the first layer's sign gave the observed growth in 29 of 35 pairs, and wrongly said 'wets' in 1 and 'does not wet' in 5, while guessing that metals alone are wetted gets 29. Most of the latter misses are cobalt's. Real growth needn't be in equilibrium, and no nitride or carbide was among those pairs. On twelve of their own faces, metals' layers, which should be zero, were within 0.04 eV of it (about 1% of their cohesive energies). The smallest cell can hold a layer that isn't stable. "], "members": [{"member": "Co", "r²SCAN+rVV10": 1.59, "PBEsol": 1.81, "rev-vdW-DF2": 1.63}, {"member": "Cu", "r²SCAN+rVV10": 0.94, "PBEsol": 0.94, "rev-vdW-DF2": 0.78}, {"member": "Fe", "r²SCAN+rVV10": 1.66, "PBEsol": 1.63, "rev-vdW-DF2": 1.58}, {"member": "Ni", "note": "Its own record lists doubts.", "r²SCAN+rVV10": 1.41, "PBEsol": 1.57, "rev-vdW-DF2": 1.38}, {"member": "Os", "r²SCAN+rVV10": 2.63, "PBEsol": 2.64, "rev-vdW-DF2": 2.52}, {"member": "Rh", "r²SCAN+rVV10": 1.81, "PBEsol": 1.88, "rev-vdW-DF2": 1.78}, {"member": "Ru", "r²SCAN+rVV10": 2.37, "PBEsol": 2.45, "rev-vdW-DF2": 2.33}, {"member": "V", "note": "Its own record lists doubts.", "r²SCAN+rVV10": 1.5, "PBEsol": 1.28, "rev-vdW-DF2": 1.34}], "agreement": {"margin": 0.04, "all methods": {"on_each_member's_sign": {"agree": 8, "disagree": 0}, "on_each_pair's_order": {"agree": 26, "disagree": 2}}, "PBEsol against r²SCAN+rVV10": {"on_each_member's_sign": {"agree": 8, "disagree": 0}, "on_each_pair's_order": {"agree": 26, "disagree": 2}, "mean_difference": 0.0363, "mean_absolute_difference_as_percent_of_the_mean_size": 5.7, "mean_absolute_difference_in_changes_between_members_as_percent_of_their_mean_size": 24.6}, "rev-vdW-DF2 against r²SCAN+rVV10": {"on_each_member's_sign": {"agree": 8, "disagree": 0}, "on_each_pair's_order": {"agree": 26, "disagree": 1, "too_close_to_tell": 1}, "mean_difference": -0.0712, "mean_absolute_difference_as_percent_of_the_mean_size": 4.7, "mean_absolute_difference_in_changes_between_members_as_percent_of_their_mean_size": 13.2}}}, {"quantity": "layer 2's energy per atom over the bulk metal, in eV", "methods_and_checks": ["Slab DFT in our DFT code, on pseudomorphic layers in the face's smallest cell, whose stacking r²SCAN+rVV10 chose and each method relaxed (VASP's values are single points). A negative first layer wets. This method missed our own mark against measurements. In r²SCAN+rVV10 the first layer's sign gave the observed growth in 29 of 35 pairs, and wrongly said 'wets' in 1 and 'does not wet' in 5, while guessing that metals alone are wetted gets 29. Most of the latter misses are cobalt's. Real growth needn't be in equilibrium, and no nitride or carbide was among those pairs. On twelve of their own faces, metals' layers, which should be zero, were within 0.04 eV of it (about 1% of their cohesive energies). The smallest cell can hold a layer that isn't stable. "], "members": [{"member": "Co", "r²SCAN+rVV10": -0.21, "PBEsol": -0.46, "rev-vdW-DF2": -0.29}, {"member": "Cu", "r²SCAN+rVV10": 0.17, "PBEsol": 0.14, "rev-vdW-DF2": 0.17}, {"member": "Fe", "r²SCAN+rVV10": 0.02, "PBEsol": -0.01, "rev-vdW-DF2": 0.03}, {"member": "Ni", "note": "Its own record lists doubts.", "r²SCAN+rVV10": -0.06, "PBEsol": -0.26, "rev-vdW-DF2": -0.09}, {"member": "Os", "r²SCAN+rVV10": 0.57, "PBEsol": 0.41, "rev-vdW-DF2": 0.51}, {"member": "Rh", "r²SCAN+rVV10": 0.19, "PBEsol": 0.05, "rev-vdW-DF2": 0.12}, {"member": "Ru", "r²SCAN+rVV10": 0.21, "PBEsol": 0.03, "rev-vdW-DF2": 0.12}, {"member": "V", "note": "Its own record lists doubts.", "r²SCAN+rVV10": 0.43, "PBEsol": 0.4, "rev-vdW-DF2": 0.4}], "agreement": {"margin": 0.04, "all methods": {"on_each_member's_sign": {"agree": 6, "disagree": 0, "too_close_to_tell": 2}, "on_each_pair's_order": {"agree": 23, "disagree": 0, "too_close_to_tell": 5}}, "PBEsol against r²SCAN+rVV10": {"on_each_member's_sign": {"agree": 6, "disagree": 0, "too_close_to_tell": 2}, "on_each_pair's_order": {"agree": 23, "disagree": 0, "too_close_to_tell": 5}, "mean_difference": -0.128, "mean_absolute_difference_as_percent_of_the_mean_size": 54.8, "mean_absolute_difference_in_changes_between_members_as_percent_of_their_mean_size": 33.6}, "rev-vdW-DF2 against r²SCAN+rVV10": {"on_each_member's_sign": {"agree": 7, "disagree": 0, "too_close_to_tell": 1}, "on_each_pair's_order": {"agree": 25, "disagree": 0, "too_close_to_tell": 3}, "mean_difference": -0.0437, "mean_absolute_difference_as_percent_of_the_mean_size": 19.9, "mean_absolute_difference_in_changes_between_members_as_percent_of_their_mean_size": 14.7}}}]}